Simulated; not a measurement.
{"series": "On CoCl₂(10-14), one Co atom takes one NH₃ after another", "what_changes": "their number", "about": "These values are gathered from the members' own records, and the series may have further members that aren't given here. A pair of members is compared in the methods that have both. The methods disagree on it if two put it in opposite orders, each by more than any stated margin, and it's otherwise too close to tell if one is within that margin. Signs are counted likewise. A percentage is null where the mean size is within the margin. Agreement between methods doesn't show that they're right.", "quantities": [{"quantity": "the energy to take up the last ligand, in eV", "methods_and_checks": ["A model of a step in thermal atomic layer etching. Materials and reagents are varied systematically, so this pair needn't be a known or workable etch. Each value is the energy of its equation's right side less the left, so a large positive one is a very unfavourable step. What isn't in square brackets is a gas. Each gas is the one written molecule, though some would condense or form dimers, as those of Al and Ga do strongly. Plane-wave PAW DFT, with no zero-point terms. Learned potentials proposed the structures, r²SCAN+rVV10 converged them, and any other method is a single point on those. RPBE has no dispersion term, so can put a state that dispersion binds, as it does a large adsorbed molecule, far too high. This sort of step hasn't been checked against measurements on surfaces. With two or more ligands on the atom, one search alone can miss a far lower form. "], "members": [{"member": "1", "note": "[surface] + NH₃ → [Co with 1 NH₃]. HSE06-D3(BJ) is less sure here.", "r²SCAN+rVV10": -1.15, "HSE06-D3(BJ)": -1.08, "rev-vdW-DF2": -1.02, "RPBE": -0.61, "ωB97M-V": -1.14}, {"member": "2", "note": "[Co with 1 NH₃] + NH₃ → [Co with 2 NH₃]. With 2 NH₃, a form with a ligand on a neighbouring atom may lie lower. With 2 NH₃, 1 of the surface's own Cl has gone to a new site, and that state's energy includes this, on which the methods can differ much. HSE06-D3(BJ) is less sure here.", "r²SCAN+rVV10": -0.79, "HSE06-D3(BJ)": -0.73, "rev-vdW-DF2": -0.74, "RPBE": -0.34, "ωB97M-V": -0.74}], "agreement": {"margin": 0.03, "all methods but RPBE": {"on_each_member's_sign": {"agree": 2, "disagree": 0}, "on_each_pair's_order": {"agree": 1, "disagree": 0}}, "all methods": {"on_each_member's_sign": {"agree": 2, "disagree": 0}, "on_each_pair's_order": {"agree": 1, "disagree": 0}}, "HSE06-D3(BJ) against r²SCAN+rVV10": {"on_each_member's_sign": {"agree": 2, "disagree": 0}, "on_each_pair's_order": {"agree": 1, "disagree": 0}, "mean_difference": 0.065, "mean_absolute_difference_as_percent_of_the_mean_size": 6.7, "mean_absolute_difference_in_changes_between_members_as_percent_of_their_mean_size": 2.8}, "rev-vdW-DF2 against r²SCAN+rVV10": {"on_each_member's_sign": {"agree": 2, "disagree": 0}, "on_each_pair's_order": {"agree": 1, "disagree": 0}, "mean_difference": 0.09, "mean_absolute_difference_as_percent_of_the_mean_size": 9.3, "mean_absolute_difference_in_changes_between_members_as_percent_of_their_mean_size": 22.2}, "ωB97M-V against r²SCAN+rVV10": {"on_each_member's_sign": {"agree": 2, "disagree": 0}, "on_each_pair's_order": {"agree": 1, "disagree": 0}, "mean_difference": 0.03, "mean_absolute_difference_as_percent_of_the_mean_size": 3.1, "mean_absolute_difference_in_changes_between_members_as_percent_of_their_mean_size": 11.1}, "RPBE against r²SCAN+rVV10": {"on_each_member's_sign": {"agree": 2, "disagree": 0}, "on_each_pair's_order": {"agree": 1, "disagree": 0}, "mean_difference": 0.495, "mean_absolute_difference_as_percent_of_the_mean_size": 51.0, "mean_absolute_difference_in_changes_between_members_as_percent_of_their_mean_size": 25.0}}}, {"quantity": "the energy for the atom to leave with its ligands, in eV", "methods_and_checks": ["A model of a step in thermal atomic layer etching. Materials and reagents are varied systematically, so this pair needn't be a known or workable etch. Each value is the energy of its equation's right side less the left, so a large positive one is a very unfavourable step. What isn't in square brackets is a gas. Each gas is the one written molecule, though some would condense or form dimers, as those of Al and Ga do strongly. Plane-wave PAW DFT, with no zero-point terms. Learned potentials proposed the structures, r²SCAN+rVV10 converged them, and any other method is a single point on those. RPBE has no dispersion term, so can put a state that dispersion binds, as it does a large adsorbed molecule, far too high. This sort of step hasn't been checked against measurements on surfaces. With two or more ligands on the atom, one search alone can miss a far lower form. "], "members": [{"member": "1", "note": "[Co with 1 NH₃] → [vacancy] + CoCl₂(NH₃). HSE06-D3(BJ) is less sure here.", "r²SCAN+rVV10": 2.76, "HSE06-D3(BJ)": 2.9, "rev-vdW-DF2": 2.01, "RPBE": 0.58, "ωB97M-V": 3.07}, {"member": "2", "note": "[Co with 2 NH₃] → [vacancy] + CoCl₂(NH₃)₂. With 2 NH₃, a form with a ligand on a neighbouring atom may lie lower. With 2 NH₃, 1 of the surface's own Cl has gone to a new site, and that state's energy includes this, on which the methods can differ much. In r²SCAN+rVV10 another spin of CoCl₂(NH₃)₂ lies within 0.3 eV, which the other methods didn't calculate and may prefer. HSE06-D3(BJ) is less sure here.", "r²SCAN+rVV10": 2.44, "HSE06-D3(BJ)": 2.52, "rev-vdW-DF2": 1.85, "RPBE": 0.22, "ωB97M-V": 2.7}], "agreement": {"margin": 0.03, "all methods but RPBE": {"on_each_member's_sign": {"agree": 2, "disagree": 0}, "on_each_pair's_order": {"agree": 1, "disagree": 0}}, "all methods": {"on_each_member's_sign": {"agree": 2, "disagree": 0}, "on_each_pair's_order": {"agree": 1, "disagree": 0}}, "HSE06-D3(BJ) against r²SCAN+rVV10": {"on_each_member's_sign": {"agree": 2, "disagree": 0}, "on_each_pair's_order": {"agree": 1, "disagree": 0}, "mean_difference": 0.11, "mean_absolute_difference_as_percent_of_the_mean_size": 4.2, "mean_absolute_difference_in_changes_between_members_as_percent_of_their_mean_size": 18.8}, "rev-vdW-DF2 against r²SCAN+rVV10": {"on_each_member's_sign": {"agree": 2, "disagree": 0}, "on_each_pair's_order": {"agree": 1, "disagree": 0}, "mean_difference": -0.67, "mean_absolute_difference_as_percent_of_the_mean_size": 25.8, "mean_absolute_difference_in_changes_between_members_as_percent_of_their_mean_size": 50.0}, "ωB97M-V against r²SCAN+rVV10": {"on_each_member's_sign": {"agree": 2, "disagree": 0}, "on_each_pair's_order": {"agree": 1, "disagree": 0}, "mean_difference": 0.285, "mean_absolute_difference_as_percent_of_the_mean_size": 11.0, "mean_absolute_difference_in_changes_between_members_as_percent_of_their_mean_size": 15.6}, "RPBE against r²SCAN+rVV10": {"on_each_member's_sign": {"agree": 2, "disagree": 0}, "on_each_pair's_order": {"agree": 1, "disagree": 0}, "mean_difference": -2.2, "mean_absolute_difference_as_percent_of_the_mean_size": 84.6, "mean_absolute_difference_in_changes_between_members_as_percent_of_their_mean_size": 12.5}}}, {"quantity": "the energy of the whole removal from this site, in eV", "methods_and_checks": ["A model of a step in thermal atomic layer etching. Materials and reagents are varied systematically, so this pair needn't be a known or workable etch. Each value is the energy of its equation's right side less the left, so a large positive one is a very unfavourable step. What isn't in square brackets is a gas. Each gas is the one written molecule, though some would condense or form dimers, as those of Al and Ga do strongly. Plane-wave PAW DFT, with no zero-point terms. Learned potentials proposed the structures, r²SCAN+rVV10 converged them, and any other method is a single point on those. RPBE has no dispersion term, so can put a state that dispersion binds, as it does a large adsorbed molecule, far too high. This sort of step hasn't been checked against measurements on surfaces. With two or more ligands on the atom, one search alone can miss a far lower form. "], "members": [{"member": "1", "note": "[surface] + NH₃ → [vacancy] + CoCl₂(NH₃). HSE06-D3(BJ) is less sure here.", "r²SCAN+rVV10": 1.61, "HSE06-D3(BJ)": 1.82, "rev-vdW-DF2": 0.99, "RPBE": -0.03, "ωB97M-V": 1.94}, {"member": "2", "note": "[surface] + 2 NH₃ → [vacancy] + CoCl₂(NH₃)₂. In r²SCAN+rVV10 another spin of CoCl₂(NH₃)₂ lies within 0.3 eV, which the other methods didn't calculate and may prefer. HSE06-D3(BJ) is less sure here.", "r²SCAN+rVV10": 0.5, "HSE06-D3(BJ)": 0.72, "rev-vdW-DF2": 0.08, "RPBE": -0.73, "ωB97M-V": 0.83}], "agreement": {"margin": 0.03, "all methods but RPBE": {"on_each_member's_sign": {"agree": 2, "disagree": 0}, "on_each_pair's_order": {"agree": 1, "disagree": 0}}, "all methods": {"on_each_member's_sign": {"agree": 0, "disagree": 1, "too_close_to_tell": 1}, "on_each_pair's_order": {"agree": 1, "disagree": 0}}, "HSE06-D3(BJ) against r²SCAN+rVV10": {"on_each_member's_sign": {"agree": 2, "disagree": 0}, "on_each_pair's_order": {"agree": 1, "disagree": 0}, "mean_difference": 0.215, "mean_absolute_difference_as_percent_of_the_mean_size": 20.4, "mean_absolute_difference_in_changes_between_members_as_percent_of_their_mean_size": 0.9}, "rev-vdW-DF2 against r²SCAN+rVV10": {"on_each_member's_sign": {"agree": 2, "disagree": 0}, "on_each_pair's_order": {"agree": 1, "disagree": 0}, "mean_difference": -0.52, "mean_absolute_difference_as_percent_of_the_mean_size": 49.3, "mean_absolute_difference_in_changes_between_members_as_percent_of_their_mean_size": 18.0}, "ωB97M-V against r²SCAN+rVV10": {"on_each_member's_sign": {"agree": 2, "disagree": 0}, "on_each_pair's_order": {"agree": 1, "disagree": 0}, "mean_difference": 0.33, "mean_absolute_difference_as_percent_of_the_mean_size": 31.3, "mean_absolute_difference_in_changes_between_members_as_percent_of_their_mean_size": 0.0}, "RPBE against r²SCAN+rVV10": {"on_each_member's_sign": {"agree": 0, "disagree": 1, "too_close_to_tell": 1}, "on_each_pair's_order": {"agree": 1, "disagree": 0}, "mean_difference": -1.44, "mean_absolute_difference_as_percent_of_the_mean_size": 136.0, "mean_absolute_difference_in_changes_between_members_as_percent_of_their_mean_size": 36.9}}}, {"quantity": "the energy of the whole removal from the bulk crystal, in eV", "methods_and_checks": ["A model of a step in thermal atomic layer etching. Materials and reagents are varied systematically, so this pair needn't be a known or workable etch. Each value is the energy of its equation's right side less the left, so a large positive one is a very unfavourable step. What isn't in square brackets is a gas. Each gas is the one written molecule, though some would condense or form dimers, as those of Al and Ga do strongly. Plane-wave PAW DFT, with no zero-point terms. Learned potentials proposed the structures, r²SCAN+rVV10 converged them, and any other method is a single point on those. RPBE has no dispersion term, so can put a state that dispersion binds, as it does a large adsorbed molecule, far too high. This sort of step hasn't been checked against measurements on surfaces. With two or more ligands on the atom, one search alone can miss a far lower form. "], "members": [{"member": "1", "note": "[Co's share of the crystal] + NH₃ → CoCl₂(NH₃).", "r²SCAN+rVV10": 1.07, "HSE06-D3(BJ)": 1.15, "rev-vdW-DF2": 0.75, "RPBE": -0.13, "ωB97M-V": 1.21}, {"member": "2", "note": "[Co's share of the crystal] + 2 NH₃ → CoCl₂(NH₃)₂. In r²SCAN+rVV10 another spin of CoCl₂(NH₃)₂ lies within 0.3 eV, which the other methods didn't calculate and may prefer.", "r²SCAN+rVV10": -0.05, "HSE06-D3(BJ)": 0.04, "rev-vdW-DF2": -0.15, "RPBE": -0.84, "ωB97M-V": 0.1}], "agreement": {"margin": 0.03, "all methods but RPBE": {"on_each_member's_sign": {"agree": 1, "disagree": 1}, "on_each_pair's_order": {"agree": 1, "disagree": 0}}, "all methods": {"on_each_member's_sign": {"agree": 0, "disagree": 2}, "on_each_pair's_order": {"agree": 1, "disagree": 0}}, "HSE06-D3(BJ) against r²SCAN+rVV10": {"on_each_member's_sign": {"agree": 1, "disagree": 1}, "on_each_pair's_order": {"agree": 1, "disagree": 0}, "mean_difference": 0.085, "mean_absolute_difference_as_percent_of_the_mean_size": 15.2, "mean_absolute_difference_in_changes_between_members_as_percent_of_their_mean_size": 0.9}, "rev-vdW-DF2 against r²SCAN+rVV10": {"on_each_member's_sign": {"agree": 2, "disagree": 0}, "on_each_pair's_order": {"agree": 1, "disagree": 0}, "mean_difference": -0.21, "mean_absolute_difference_as_percent_of_the_mean_size": 37.5, "mean_absolute_difference_in_changes_between_members_as_percent_of_their_mean_size": 19.6}, "ωB97M-V against r²SCAN+rVV10": {"on_each_member's_sign": {"agree": 1, "disagree": 1}, "on_each_pair's_order": {"agree": 1, "disagree": 0}, "mean_difference": 0.145, "mean_absolute_difference_as_percent_of_the_mean_size": 25.9, "mean_absolute_difference_in_changes_between_members_as_percent_of_their_mean_size": 0.9}, "RPBE against r²SCAN+rVV10": {"on_each_member's_sign": {"agree": 1, "disagree": 1}, "on_each_pair's_order": {"agree": 1, "disagree": 0}, "mean_difference": -0.995, "mean_absolute_difference_as_percent_of_the_mean_size": 177.7, "mean_absolute_difference_in_changes_between_members_as_percent_of_their_mean_size": 36.6}}}]}